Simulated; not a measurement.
{"formula": "GdYO3", "space_group": "Pnma", "property": "magnetic ground state among collinear orders", "method": {"name": "r²SCAN", "program": "dft", "known_error": "On compounds whose moments are Gd's in our tests, it told rightly whether a magnet has a net moment or is an antiferromagnet in 74 of 88, and gave a net moment to 14 of the 68 antiferromagnets. Its competing phases and elements may have used one too. Put on one zero, their energies agreed within 0.13 meV per atom in nine of ten, but about one magnetic run in fifty ended in another state."}, "notes": ["The moments are spins alone, and a site's is that within a sphere whose radius is about 0.4 of its atom's shortest bond.", "The gap in r²SCAN is typically 20 to 30% too narrow, by our tests."], "caution": "Some of these results are doubtful; see the notes after them.", "structure": {"cell": {"a": 5.955, "b": 8.471, "c": 5.694}, "sites": [["Gd", "4c", 0.0531, 0.25, 0.4785], ["Y", "4a", 0, 0, 0], ["O", "4c", 0.4221, 0.25, 0.6492], ["O", "8d", 0.1911, 0.5802, 0.688]], "relaxed_in": "r²SCAN", "starting_structure": "a guess, made by putting other elements into another crystal's structure, and relaxing or resizing it with learned potentials"}, "values": {"magnetic_order": "antiferromagnetic", "kind_of_order_is_decided_in_this_method": true, "net_moment_μB_per_formula_unit": 0.0, "site_moments_μB": {"Gd": [6.85, -6.85]}, "list_of_orders": [{"order": "the ground state's order (spins opposed in all of the Gd–Gd pairs at 3.95 Å, all of the other Gd–Gd pairs at 4.29 Å and all of the bridged Gd–Gd pairs at 4.29 Å)", "energy_meV_per_magnetic_atom": -1.2}, {"order": "spins opposed in all of the Gd–Gd pairs at 3.95 Å, half of the other Gd–Gd pairs at 4.29 Å and all of the bridged Gd–Gd pairs at 4.29 Å", "energy_meV_per_magnetic_atom": -1.1}, {"order": "spins opposed in all of the Gd–Gd pairs at 3.95 Å, none of the other Gd–Gd pairs at 4.29 Å and all of the bridged Gd–Gd pairs at 4.29 Å", "energy_meV_per_magnetic_atom": -0.9}, {"order": "parallel spins", "energy_meV_per_magnetic_atom": 0}]}, "ground_state": {"method": "r²SCAN", "program": "dft", "energy_above_hull_meV_per_atom": 76}, "notes_on_the_results": {"notes": ["By their coarse meshes of k-points, the list's energies can be several meV off.", "Another structure of this formula, one built by analogy with a form of GdErO₃, in space group C2, lies 73 meV per atom below the crystal.", "Spins are opposed in all of the Gd–Gd pairs at 3.95 Å and in all at 4.29 Å. The spins form alternating (110) layers, 2.4 Å apart.", "This is the lowest state found from 14 collinear starts. The list's distances and energies, per Gd, are from rougher runs with fewer k-points, on the structure relaxed from parallel spins. With the full k-points, and relaxed only where that promised a gain, this state lies 1.2 meV per Gd below parallel spins. Relaxing this order promised next to no gain, so its structure is the one to which the parallel start relaxed. The list leaves out further states, from −0.7 up."]}}